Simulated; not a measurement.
{"material": "Pm-3n Mo₃Ga(110) on F-43m BAs(110)", "family": "metals on semiconductors and insulators", "design": {"substrate": "BAs", "film": "Mo3Ga", "fit": 1}, "method": "One abrupt interface between two stoichiometric slabs in vacuum, at 0 K, with the film strained to the substrate. Indices are on the axes of each space group's standard setting. Each crystal was relaxed beforehand in r²SCAN+rVV10 in VASP. The learned potential PET-MAD ranked its faces and endings, and with D3 chose the arrangement, and but for magnetic metals and some other magnets set the film's thinning and inner displacements and each slab's far face, which DFT holds as they are. r²SCAN+rVV10 in our DFT code (PAW, 480 eV, dipole correction) relaxed up to 6 Å on each side of the interface, and the same atoms of each slab alone, for up to three pairs of endings. The values are those of the pair with the highest work of separation less the cost of its two cuts, which is the potential's less what the bare slabs gain in DFT. Band edges are those of the unstrained bulk crystals in HSE06, plus any spin–orbit shift from r²SCAN in VASP, lined up by the atoms' potentials in each slab's middle, and followed to the interface along any field there.", "check_against_measurements": {"summary": "The barriers were compared with published measurements on 249 pairs, whatever face was measured and with a pair's two barriers related by its measured gap, and were 0.45 eV off for electrons and 0.53 for holes (root mean square), with the largest misses on wide gaps. Their differences between two substrates under one metal beat predicting none, though for electrons only narrowly without the gaps of over 5 eV, but those between two metals on one substrate didn't: they were 0.44 eV off against 0.38, though 70% of those measured at 0.2 eV or more had the right sign. The works were compared with those of 62 pairs, mostly from liquid drops on ceramics or glass and then raised by 28% (the median by which the solid metals' calculated surface energies exceed their liquids' measured surface tensions), and were 0.76 J/m² too high on average, most of all on nitrides, SiC and diamond, and their differences were worse than predicting none (1.04 against 0.54 J/m²). The dipole is unchecked. Where two metals' barriers were calculated to differ by 0.65 eV or more, the measured difference was typically a third of that, so a ranking of metals is the calculation's, and may not hold in real contacts. The 25 electron barriers that were calculated at 0.6 eV or less, with 1.5 eV or more for holes, were 0.5 eV too low on average. About a fifth of the library was added after this comparison: most of its magnets, ordered alloys and semimetals, every crystal of over 24 atoms, and those with Pr, Nd or a noble gas. Eleven electron barriers with those metals, seven of them Cr's, were then 0.77 eV off, or 0.43 without Cr on BN, which was 2.2 eV too low. Three more were stopped unfinished.", "properties": {"electron barrier": {"bar": "missed, with an error in a change of substrate of 0.63 eV, against a bar of 0.40 and 1.31 for predicting no change", "least_change_taken_as_resolved": "0.65 eV"}, "hole barrier": {"bar": "missed, with an error in a change of substrate of 0.80 eV, against a bar of 0.40 and 1.71 for predicting no change", "least_change_taken_as_resolved": "0.8 eV"}}, "failed": {"a barrier's change between two metals on one substrate": "an error of 0.44 eV, against a bar of 0.40 and 0.38 for predicting no change", "work of separation": "an error in a change of 1.04 J/m², against a bar of 0.45 and 0.54 for predicting no change"}}, "known_limit": "Against measurements of liquid metals on crystals with a gap, this method's works of separation did worse than predicting no change. They are those of ideal, clean faces, and can be many times the measured ones, above all on diamond, SiC and nitrides. Our DFT code often warns that a k-mesh, which is shifted off Γ, lacks the crystal's symmetry. For 107 bulk crystals with that warning, the HSE06 gaps were within 0.1 eV of VASP's. Its effect on the slabs is untested.", "warnings": ["Nothing tests how far the two crystals would react in time, or whether this interface could be grown. Other faces, endings or oxygen contents can give very different values."], "caution": "Some of these results are doubtful; see the notes after them.", "substrate": {"formula": "BAs", "space_group": "F-43m", "lattice_lengths_A": [4.78, 4.78, 4.78], "face": "(110)", "cells_in_the_ending": 1, "outer_planes_before_relaxing": "BAs, BAs at 1.7 Å", "on_the_relaxed_bare_face": "each element's outermost atom lies at a depth of 0.0 Å for As and 0.5 Å for B", "hse06_gap_eV": 1.75, "r2scan_rvv10_gap_without_spin_orbit_coupling_eV": 1.34, "spin_orbit_coupling_included": true, "bare_ionisation_energy_eV": 5.45, "bare_electron_affinity_eV": 3.69}, "film": {"formula": "Mo3Ga", "space_group": "Pm-3n", "lattice_lengths_A": [4.935, 4.935, 4.935], "face": "(110)", "cells_in_the_ending": 1, "outer_planes_before_relaxing": "Mo₂, Mo₂ at 0.9 Å, Mo₂ at 1.7 Å, Ga₂ at 2.6 Å", "on_the_relaxed_bare_face": "each element's outermost atom lies at a depth of 0.0 Å for Mo and 2.6 Å for Ga", "note": "The lattice lengths are the unstrained crystal's, and the bare levels the strained film's.", "bare_work_function_eV": 4.05}, "fit": "1 cell of Mo₃Ga(110) on 2 of BAs(110), with [001] along [001], in 32.3 Å² and 88 atoms; the film is strained by −3.1% and −3.1% in the plane and +2.6% along its normal", "values": {"electron_barrier_eV": 1.19, "hole_barrier_eV": 0.56, "work_of_separation_J_per_m2": 3.14, "shortest_distance_across_A": 2.21, "interface_dipole_eV": -0.84}, "standard_errors": {}, "definitions": {"electron_barrier_eV": "The substrate's conduction edge less the Fermi level.", "hole_barrier_eV": "The Fermi level less the substrate's valence edge.", "work_of_separation_J_per_m2": "The energy to part the interface into two relaxed slabs, with the film still strained.", "shortest_distance_across_A": "The shortest distance between an atom of the substrate and one of the film.", "interface_dipole_eV": "How far joining raises the film's levels against the substrate's, from where a common vacuum level puts them."}, "search": ["the learned potential PET-MAD, with D3's dispersion, relaxed 30 placings of 3 pairs of endings, and has a work of separation of 3.40 J/m² for this one", "BAs ends, before relaxing and in one cell of its face, in BAs, BAs at 1.7 Å", "Mo₃Ga ends, before relaxing and in one cell of its face, in Mo₂, Mo₂ at 0.9 Å, Mo₂ at 1.7 Å, Ga₂ at 2.6 Å"], "other_endings": ["in the same DFT with Mo₃Ga ending in Ga, Mo₂ at 0.9 Å, Mo₂ at 1.7 Å, Mo₂ at 2.6 Å (the cut goes through a plane of Ga₂, and leaves it partly filled, with Ga), which ranks 0.66 J/m² behind: electron barrier 1.25 eV, hole barrier 0.51 eV, dipole −0.27 eV and work of separation 2.46 J/m², with a bare work function of 4.67 eV for Mo₃Ga and Ga–B nearest across (its joined cell's furthest atom, of Ga, moved 0.27 Å; less sure, for states deep in a bare slab's gap)", "in the same DFT with Mo₃Ga ending in Ga₂, Mo₂ at 0.9 Å, Mo₂ at 1.7 Å, Mo₂ at 2.6 Å, which ranks 1.33 J/m² behind: electron barrier 1.33 eV, hole barrier 0.42 eV, dipole −0.48 eV and work of separation 1.81 J/m², with a bare work function of 4.55 eV for Mo₃Ga and Ga–B nearest across (its joined cell's furthest atom, of Ga, moved 0.40 Å; less sure, for states deep in a bare slab's gap)"], "bonding": "shortest distance across 2.21 Å (Mo–B, the film's atom first); contacts within 1.17 times their covalent radii and 0.7 Å of both atoms' shortest: Mo–B 12.4 per nm² at 2.21–2.57 Å, Mo–As 18.6 per nm² at 2.47–2.97 Å", "structure": {"cell_A": [[0.0, 4.78, 0.0], [-6.761, 0.0, 0.0], [0.0, 0.0, 50.4]], "symbols": "B As B As B As B As B As B As B As B As B As B As B As B As B As B As B As B As B As B As B As B As B As B As B As B As B As B As B As B As Ga Ga Mo Mo Mo Mo Mo Mo Ga Ga Mo Mo Mo Mo Mo Mo Ga Ga Mo Mo Mo Mo Mo Mo Ga Ga Mo Mo Mo Mo Mo Mo", "substrate_atoms": 56, "positions_from_the_learned_potential_A": [[-1.69, 2.12, 7.25], [-3.38, 1.12, 6.72], [-3.38, 4.78, 8.55], [-1.69, 3.61, 8.56], [-1.69, 2.38, 10.26], [-3.38, 1.19, 10.25], [-3.38, 0.0, 11.94], [-1.69, 3.59, 11.94], [-1.69, 2.39, 13.63], [-3.38, 1.2, 13.63], [-3.38, 0.0, 15.32], [-1.69, 3.59, 15.32], [-1.69, 2.39, 17.01], [-3.38, 1.2, 17.01], [-3.38, 4.78, 18.7], [-1.69, 3.59, 18.7], [-1.69, 2.39, 20.39], [-3.38, 1.2, 20.39], [-3.38, 0.0, 22.08], [-1.69, 3.59, 22.08], [-1.69, 2.39, 23.77], [-3.38, 1.2, 23.77], [-3.37, 4.77, 25.46], [-1.69, 3.58, 25.46], [-1.71, 2.38, 27.14], [-3.38, 1.17, 27.16], [-3.41, 0.06, 28.93], [-1.77, 3.59, 28.86], [-5.07, 2.12, 7.25], [-0.0, 1.12, 6.72], [-0.0, 4.78, 8.55], [-5.07, 3.61, 8.56], [-5.07, 2.38, 10.26], [-6.76, 1.19, 10.25], [0.0, 0.0, 11.94], [-5.07, 3.59, 11.94], [-5.07, 2.39, 13.63], [0.0, 1.2, 13.63], [0.0, 0.0, 15.32], [-5.07, 3.59, 15.32], [-5.07, 2.39, 17.01], [0.0, 1.2, 17.01], [0.0, 4.78, 18.7], [-5.07, 3.59, 18.7], [-5.07, 2.39, 20.39], [0.0, 1.2, 20.39], [0.0, 0.0, 22.08], [-5.07, 3.59, 22.08], [-5.07, 2.39, 23.77], [0.0, 1.2, 23.77], [-0.01, 4.77, 25.45], [-5.07, 3.6, 25.42], [-5.06, 2.37, 27.04], [-6.75, 1.2, 27.15], [-6.65, 0.04, 28.8], [-4.95, 3.42, 28.8], [-0.76, 1.19, 43.68], [-4.13, 3.58, 43.68], [-1.51, 3.58, 42.85], [-3.38, 1.19, 42.85], [-5.82, 2.39, 41.91], [-5.82, 4.78, 41.91], [-3.23, 3.58, 41.1], [-1.65, 1.19, 41.1], [-4.13, 1.19, 40.18], [-0.75, 3.58, 40.18], [-4.98, 3.59, 39.3], [-6.67, 1.19, 39.3], [-2.44, 2.39, 38.42], [-2.44, 4.78, 38.42], [-6.67, 3.58, 37.53], [-4.98, 1.19, 37.53], [-0.75, 1.19, 36.63], [-4.13, 3.58, 36.63], [-1.6, 3.58, 35.74], [-3.29, 1.2, 35.74], [-5.83, 2.38, 34.85], [-5.82, 4.78, 34.85], [-3.29, 3.59, 33.96], [-1.62, 1.2, 33.96], [-4.16, 1.2, 33.06], [-0.77, 3.6, 33.12], [-4.98, 3.58, 32.2], [-6.66, 1.18, 32.12], [-2.44, 2.4, 31.38], [-2.53, 0.03, 31.27], [-0.01, 3.57, 30.58], [-4.99, 1.16, 30.33]], "relaxed_positions_A": [[-1.69, 2.12, 7.25], [-3.38, 1.12, 6.72], [-3.38, 4.78, 8.55], [-1.69, 3.61, 8.56], [-1.69, 2.38, 10.26], [-3.38, 1.19, 10.25], [-3.38, 0.0, 11.94], [-1.69, 3.59, 11.94], [-1.69, 2.39, 13.63], [-3.38, 1.2, 13.63], [-3.38, 0.0, 15.32], [-1.69, 3.59, 15.32], [-1.69, 2.39, 17.01], [-3.38, 1.2, 17.01], [-3.38, 4.78, 18.7], [-1.69, 3.59, 18.7], [-1.69, 2.39, 20.39], [-3.38, 1.2, 20.39], [-3.38, 0.0, 22.08], [-1.69, 3.59, 22.08], [-1.69, 2.39, 23.77], [-3.38, 1.2, 23.77], [-3.37, 4.78, 25.46], [-1.69, 3.58, 25.47], [-1.71, 2.39, 27.16], [-3.39, 1.18, 27.18], [-3.44, 0.05, 28.96], [-1.78, 3.61, 28.9], [-5.07, 2.12, 7.25], [-0.0, 1.12, 6.72], [-0.0, 4.78, 8.55], [-5.07, 3.61, 8.56], [-5.07, 2.38, 10.26], [-6.76, 1.19, 10.25], [0.0, 0.0, 11.94], [-5.07, 3.59, 11.94], [-5.07, 2.39, 13.63], [0.0, 1.2, 13.63], [0.0, 0.0, 15.32], [-5.07, 3.59, 15.32], [-5.07, 2.39, 17.01], [0.0, 1.2, 17.01], [0.0, 4.78, 18.7], [-5.07, 3.59, 18.7], [-5.07, 2.39, 20.39], [0.0, 1.2, 20.39], [0.0, 0.0, 22.08], [-5.07, 3.59, 22.08], [-5.07, 2.39, 23.77], [0.0, 1.2, 23.77], [-0.01, 4.78, 25.46], [-5.07, 3.6, 25.44], [-5.07, 2.38, 27.06], [-6.76, 1.2, 27.17], [-6.63, 0.17, 28.93], [-4.85, 3.29, 28.89], [-0.77, 1.14, 43.76], [-4.14, 3.52, 43.76], [-1.52, 3.53, 42.93], [-3.39, 1.13, 42.93], [-5.83, 2.33, 41.98], [-5.83, 4.72, 41.99], [-3.24, 3.53, 41.18], [-1.66, 1.14, 41.18], [-4.14, 1.14, 40.26], [-0.76, 3.53, 40.26], [-4.99, 3.53, 39.38], [-6.68, 1.14, 39.38], [-2.45, 2.33, 38.5], [-2.45, 4.72, 38.5], [-6.68, 3.53, 37.61], [-4.99, 1.14, 37.61], [-0.76, 1.14, 36.7], [-4.15, 3.53, 36.71], [-1.61, 3.53, 35.8], [-3.3, 1.14, 35.8], [-5.83, 2.33, 34.91], [-5.84, 4.72, 34.91], [-3.31, 3.53, 34.03], [-1.61, 1.14, 34.03], [-4.17, 1.13, 33.11], [-0.78, 3.52, 33.14], [-4.99, 3.51, 32.24], [-6.72, 1.12, 32.19], [-2.48, 2.37, 31.38], [-2.5, 0.0, 31.35], [0.05, 3.46, 30.56], [-5.04, 1.06, 30.4]], "largest_force_eV_per_A": 0.059}, "notes_on_the_results": {"warnings": ["Alone, the slab of BAs has states deep in its gap, as a face that isn't fully reconstructed does. Its bare levels, the dipole and the work may therefore be far from a real surface's, and so may the line-up where the crystals hardly bond."]}, "run_times": ["structure search with the learned potential PET-MAD and D3 (88 atoms): 169 s on 16 vCPUs (Intel Xeon).", "r²SCAN+rVV10 potentials and edges of a bulk crystal in our DFT code (2 atoms): 4 s on 16 vCPUs (AMD EPYC).", "HSE06 band edges of a bulk crystal in our DFT code (2 atoms): 8 s on 16 vCPUs (Intel Xeon).", "r²SCAN+rVV10 relaxation of a slab in our DFT code, 7 runs (32 to 88 atoms): 76 to 613 s each on 16 vCPUs (AMD EPYC, Intel Xeon).", "r²SCAN+rVV10 single point of a slab in our DFT code, 7 runs (32 to 88 atoms): 77 to 579 s each on 16 vCPUs (Intel Xeon)."]}